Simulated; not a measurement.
{"material": "perovskite CaTiO₃ with 4 Sr for Ca and 4 Zr for Ti in 8 formula units, with its cations in a quasi-random order, stress-free", "wanted": "its energy against competing phases", "series": ["perovskite ATiO₃ with 4 Sr for A and 4 Zr for Ti in 8 formula units, with its cations in a quasi-random order, stress-free: A changes", "perovskite CaTiO₃ with n times 1 Sr for Ca and 1 Zr for Ti, with its cations in a quasi-random order, stress-free: the share changes", "perovskite CaTiO₃ with 4 M for Ca and 4 Zr for Ti in 8 formula units, with its cations in a quasi-random order, stress-free: M changes", "perovskite CaTiO₃ with 4 Sr for Ca and 4 M for Ti in 8 formula units, with its cations in a quasi-random order, stress-free: M changes", "perovskite CaTiO₃ with 4 Sr for Ca in 8 formula units, made neutral, with its cations in a quasi-random order, stress-free: what makes it neutral changes"], "method": "Plane-wave PAW DFT in VASP 6.6.1 (a patched build, r10), at 0 K and without spin, in a neutral periodic cell, Ca₄Sr₄Ti₄Zr₄O₂₄. It has a cutoff of 600 eV, mostly the GW potentials, a correction for Pulay stress, and 8 k-points, moved a quarter of a step off Γ. Its cations' order is the one in that cell whose pair correlations are nearest to a random alloy's. The learned potential PET-MAD searched for distortions from 34 shaken starts, and PBEsol relaxed its lowest 3 minima and went on from the lowest. As the cell repeats, its added Sr and Zr atoms form an endless network of sites under 4 Å apart. Each functional relaxed the atoms and the lattice itself, and went on downhill wherever a vibration at Γ was unstable, alone or with a strain, whose stiffness was taken from the learned potential. So only distortions with this cell's period were tried. Each other phase has its own search and relaxations, in a cell and on a k-mesh of its own. HSE06's energies are for the r²SCAN+rVV10 structures, as PBEsol's on a fine k-mesh plus the hybrid's change from it on a coarse one.", "definitions": "A formula unit is that of the undoped host, CaTiO₃, with its share of any added or missing atoms. Energies have no zero-point or thermal part, and no surfaces. A cell's framework is the bonds of the cations on Ti's sites, up to 1.3 times each one's mean length. The cell counts as its phase while it keeps most of the ideal framework's bonds, gains few others, and keeps roughly its shape, so it may be tilted, distorted, or rebuilt around a dopant. Coordinations are Hoppe's effective ones. Other compounds of these elements, which weren't tried, may lie lower.", "known_errors": ["These energies have no check against measurements for such oxides.", "In four cases, finer k-meshes moved these energies by up to 1.5 meV per formula unit (6% of that difference), and HSE06's by up to 4 meV (1% of that one).", "A doped cell is one arrangement, and not an average over them. So the arrangement, and the cell's shape, can decide the sign of a change, and of a trend with the share.", "The learned potential slightly favours polar forms. Of the first 135 cells that were searched again from another seed, two ended lower, by 1 and 4 meV per formula unit. "], "a_formula_unit_could_split_into": {"perovskite CaTiO₃": 0.5, "perovskite SrZrO₃": 0.5}, "its energy over the compounds into which it could split, in meV per formula unit": {"r²SCAN+rVV10": 127.7, "PBEsol": 114.1, "LDA": 130.7, "HSE06": 120.3, "methods_agree_on_the_sign": "yes"}, "each_phase_in_r²SCAN+rVV10": {"perovskite": {"space_group": "P1", "a_b_c_A": [4.004, 3.964, 3.939], "volume_per_formula_unit_A3": 62.53, "mean_bond_A_and_coordination": {"Ca": [2.458, 6.7], "Sr": [2.681, 9.3], "Ti": [1.942, 5.3], "Zr": [2.076, 5.9]}, "framework's_bonds": {"ideal": 48, "lost": 0, "new": 0}, "largest_shift_from_an_ideal_site_A": 0.66, "HSE06_gap_eV": 4.27}, "perovskite CaTiO₃": {"space_group": "Pnma", "a_b_c_A": [3.813, 3.813, 3.802], "volume_per_formula_unit_A3": 55.25, "mean_bond_A_and_coordination": {"Ca": [2.462, 7.7], "Ti": [1.953, 6.0]}, "framework's_bonds": {"ideal": 24, "lost": 0, "new": 0}, "largest_shift_from_an_ideal_site_A": 0.44, "HSE06_gap_eV": 3.97}, "perovskite SrZrO₃": {"space_group": "Pnma", "a_b_c_A": [4.103, 4.103, 4.095], "volume_per_formula_unit_A3": 68.93, "mean_bond_A_and_coordination": {"Sr": [2.671, 7.8], "Zr": [2.097, 6.0]}, "framework's_bonds": {"ideal": 24, "lost": 0, "new": 0}, "largest_shift_from_an_ideal_site_A": 0.45, "HSE06_gap_eV": 5.35}}, "run_times": ["a search with the learned potential PET-MAD, 3 runs (20 to 40 atoms): 70 to 341 s each on 16 vCPUs (AMD EPYC).", "PBEsol relaxation in VASP, 4 runs (40 atoms): 337 to 542 s each on 32 vCPUs (AMD EPYC, Intel Xeon).", "PBEsol forces on displaced atoms in VASP, 13 runs (40 atoms): 1,218 to 2,439 s each on 32 vCPUs (AMD EPYC, Intel Xeon).", "r²SCAN+rVV10 relaxation in VASP (40 atoms): 1,946 s on 32 vCPUs (AMD EPYC).", "PBEsol permittivity and Born charges by perturbation theory in VASP, 2 runs (40 atoms): 1,163 to 1,260 s each on 32 vCPUs (AMD EPYC).", "r²SCAN+rVV10 forces on displaced atoms in VASP, 8 runs (40 atoms): 853 to 1,400 s each on 32 vCPUs (AMD EPYC, Intel Xeon).", "r²SCAN+rVV10 relaxation under constant forces in VASP, 4 runs (40 atoms): 1,059 to 1,647 s each on 32 vCPUs (AMD EPYC, Intel Xeon).", "r²SCAN+rVV10 levels on a fine mesh in VASP (40 atoms): 970 s on 32 vCPUs (AMD EPYC).", "PBEsol relaxation under constant forces in VASP, 2 runs (40 atoms): 476 to 723 s each on 32 vCPUs (AMD EPYC, Intel Xeon).", "PBEsol levels on a fine mesh in VASP, 2 runs (40 atoms): 585 to 766 s each on 32 vCPUs (AMD EPYC).", "LDA relaxation in VASP (40 atoms): 654 s on 32 vCPUs (AMD EPYC).", "LDA forces on displaced atoms in VASP, 4 runs (40 atoms): 540 to 1,280 s each on 32 vCPUs (AMD EPYC).", "LDA permittivity and Born charges by perturbation theory in VASP (40 atoms): 1,049 s on 32 vCPUs (AMD EPYC).", "LDA relaxation under constant forces in VASP, 2 runs (40 atoms): 385 to 715 s each on 32 vCPUs (AMD EPYC, Intel Xeon).", "LDA levels on a fine mesh in VASP (40 atoms): 587 s on 32 vCPUs (AMD EPYC).", "HSE06 single point in VASP, 3 runs (20 to 40 atoms): 455 to 1,096 s each on 32 vCPUs (AMD EPYC, Intel Xeon).", "dielectric-dependent hybrid single point in VASP (40 atoms): 968 s on 32 vCPUs (AMD EPYC).", "PBEsol relaxation in VASP, 4 runs (20 atoms): 103 to 218 s each on 16 vCPUs (AMD EPYC, Intel Xeon).", "PBEsol forces on displaced atoms in VASP, 4 runs (20 atoms): 511 to 692 s each on 16 vCPUs (AMD EPYC, Intel Xeon).", "r²SCAN+rVV10 relaxation in VASP, 2 runs (20 atoms): 630 to 877 s each on 16 vCPUs (AMD EPYC).", "PBEsol permittivity and Born charges by perturbation theory in VASP, 2 runs (20 atoms): 721 to 872 s each on 16 vCPUs (AMD EPYC).", "r²SCAN+rVV10 forces on displaced atoms in VASP, 5 runs (20 atoms): 498 to 1,066 s each on 16 vCPUs (AMD EPYC, Intel Xeon).", "LDA relaxation in VASP, 2 runs (20 atoms): 141 to 265 s each on 16 vCPUs (AMD EPYC).", "LDA forces on displaced atoms in VASP, 4 runs (20 atoms): 151 to 689 s each on 16 vCPUs (AMD EPYC).", "PBEsol levels on a fine mesh in VASP, 2 runs (20 atoms): 107 to 223 s each on 16 vCPUs (AMD EPYC, Intel Xeon)."]}